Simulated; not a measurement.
{"formula": "Pd2Pt5Al", "space_group": "I4/mmm", "property": "Bader charges", "method": {"name": "r²SCAN, with Bader's analysis of the density", "program": "our DFT code", "known_error": "In our tests on over 100 crystals, our DFT code's and VASP's mean charges of an element differed by 0.01 e in the median, and by about 0.3 e at most, in perchlorates, where our DFT code's match a calculation with all the electrons."}, "notes": ["Sites are numbered by element in the order of the structure's list, and are given only where an element's atoms differ by 0.05 e or more.", "A Bader charge is not an oxidation state: in a salt it's usually smaller, and in an alloy it also counts how the atoms share the space.", "Our own script averages the atoms' charges, and gives any maximum of the density on a bond between two like atoms of a non-metal or metalloid to those atoms.", "Electrons between the atoms, as in an electride, count as an atom's unless the density has a maximum there.", "The values leave out spin–orbit coupling."], "caution": "The crystal's structure or ground state is in some doubt; see the notes after the results.", "values": {"mean_charges_e": {"Pd": 0.08, "Pt": -0.48, "Al": 2.24}, "charges_of_unlike_sites_e": {"Pt1": -0.52, "Pt2": -0.47}, "mean_basin_volumes_Å3": {"Pd": 14.3, "Pt": 17.2, "Al": 4.8}}, "structure": {"cell": {"a": 3.916, "c": 15.545}, "sites": [["Pd", "4e", 0, 0, 0.2464], ["Pt", "2a", 0, 0, 0], ["Pt", "8g", 0, 0.5, 0.1205], ["Al", "2b", 0, 0, 0.5]], "relaxed_in": "r²SCAN", "starting_structure": "a guess, made by putting other elements into another crystal's structure, and relaxing or resizing it with learned potentials"}, "ground_state": {"method": "r²SCAN", "program": "our DFT code", "energy_above_hull_meV_per_atom": 0, "magnetic_order": "none"}, "notes_on_the_results": {"notes": ["The remaining notes are on the crystal's structure and ground state.", "Learned potentials relaxed some other structures of this formula and put them higher, and DFT didn't calculate them, so one may still be lower."]}, "run_times": {"this_property": ["Our DFT code, r²SCAN single point with Bader charges (8 atoms, 800 k-points): 23 s on 4 vCPUs (AMD EPYC)."]}}